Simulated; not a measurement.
{"series": "Reactions of HfHI3 in the gas: exchange at Hf–I", "what_changes": "the other molecule", "about": "These values are gathered from the members' own records, and the series may have further members that aren't given here. A pair of members is compared in the methods that have both. The methods disagree on it if two put it in opposite orders, each by more than any stated margin, and it's otherwise too close to tell if one is within that margin. Signs are counted likewise. A percentage is null where the mean size is within the margin. Agreement between methods doesn't show that they're right.", "quantities": [{"quantity": "the reaction's enthalpy at 298 K, in kJ/mol", "methods_and_checks": ["Single points in def2-TZVPD in PySCF, on ωB97X-D3(BJ) structures (or in a few cases ωB97X-V's) that the learned potential OrbMol-v2 proposed, with harmonic thermal terms. Each is one reaction of free molecules in the gas, which was listed by rule, and the pair may react faster in another way. Against measurements on small molecules, ωB97M-V missed three of our five marks. Its reaction enthalpies are off by 7 kJ/mol on average (8%) in 27 cases with no transition metal, which passed, and by 20 (24%) in 14 with one, which missed. Its 16 rates of abstraction are off threefold on average, which passed. Its 12 other rates are off twentyfold, and their changes between like cases by 106%, which missed. The worst are its only two of transition metals: Ti(NMe2)4 with NH3 is ten million times too slow, for no known reason, and Fe(CO)4 with H2, which changes spin, 20,000 times too fast. Its 20 activation energies are off by 7 kJ/mol (42%), which missed. In that order CCSD(T), which lacks that Ti case, is off by 6%, 16%, elevenfold, eightfold and 21%. Four more cases have no calculated rate. Nearly all the rates are of silanes and germanes, and none is of Mo, W, Ru, Rh or Ir, nor of an exchange between centres, a silylation, an addition to an oxo or a transfer of O."], "members": [{"member": "HfHI3 + AlH3 → HfH2I2 + AlH2I", "note": "Its own record has doubts.", "ωB97M-V": 43.0, "PW6B95-D3(BJ)": 50.1, "PBE0-D3(BJ)": 47.4, "r²SCAN-D4": 48.0}, {"member": "HfHI3 + BH3 → HfH2I2 + BH2I", "note": "Its own record has doubts.", "ωB97M-V": 121.1, "PW6B95-D3(BJ)": 125.9, "PBE0-D3(BJ)": 122.4, "r²SCAN-D4": 123.7}, {"member": "HfHI3 + H2 → HfH2I2 + HI", "ωB97M-V": 179.0, "PW6B95-D3(BJ)": 191.1, "PBE0-D3(BJ)": 187.9, "r²SCAN-D4": 193.3}, {"member": "HfHI3 + SiH4 → HfH2I2 + SiH3I", "ωB97M-V": 118.1, "PW6B95-D3(BJ)": 126.3, "PBE0-D3(BJ)": 122.6, "r²SCAN-D4": 126.4}], "agreement": {"margin": 4.0, "all methods": {"on_each_member's_sign": {"agree": 4, "disagree": 0}, "on_each_pair's_order": {"agree": 5, "disagree": 0, "too_close_to_tell": 1}}, "PW6B95-D3(BJ) against ωB97M-V": {"on_each_member's_sign": {"agree": 4, "disagree": 0}, "on_each_pair's_order": {"agree": 5, "disagree": 0, "too_close_to_tell": 1}, "mean_difference": 8.05, "mean_absolute_difference_as_percent_of_the_mean_size": 7.0, "mean_absolute_difference_in_changes_between_members_as_percent_of_their_mean_size": 5.6}, "PBE0-D3(BJ) against ωB97M-V": {"on_each_member's_sign": {"agree": 4, "disagree": 0}, "on_each_pair's_order": {"agree": 5, "disagree": 0, "too_close_to_tell": 1}, "mean_difference": 4.78, "mean_absolute_difference_as_percent_of_the_mean_size": 4.1, "mean_absolute_difference_in_changes_between_members_as_percent_of_their_mean_size": 5.6}, "r²SCAN-D4 against ωB97M-V": {"on_each_member's_sign": {"agree": 4, "disagree": 0}, "on_each_pair's_order": {"agree": 5, "disagree": 0, "too_close_to_tell": 1}, "mean_difference": 7.55, "mean_absolute_difference_as_percent_of_the_mean_size": 6.5, "mean_absolute_difference_in_changes_between_members_as_percent_of_their_mean_size": 9.3}}}]}